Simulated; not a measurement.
{"series": "Thermal ALD on η₂-CuAl(001) from Cu(acac)2", "what_changes": "the co-reactant", "about": "These values are gathered from the members' own records, and the series may have further members that aren't given here. A pair of members is compared in the methods that have both. The methods disagree on it if two put it in opposite orders, each by more than any stated margin, and it's otherwise too close to tell if one is within that margin. Signs are counted likewise. A percentage is null where the mean size is within the margin. Agreement between methods doesn't show that they're right.", "quantities": [{"quantity": "the width of the film's window of self-limited growth up to 400 °C, in K (25 for each temperature in it)", "methods_and_checks": ["Our own mean-field simulations of thermal ALD on one face of the film, every 25 °C from 50 to 650 °C, with rate constants from plane-wave DFT: rev-vdW-DF2's structures and vibrations, and each functional's single points. Doses are 10 Pa of the precursor for 2 s and 100 Pa of each co-reactant for 10 s. optB88-vdW is close kin to rev-vdW-DF2, and RPBE has no dispersion, which can give a molecule a false barrier to landing. The model has only the film's own surface and buries free carbon only where a quantity says so, so it can miss the decomposition that ends a real window. It assumes that by-products never return, so that an uphill cycle can run, that a dose of Si or B limits itself, and that just one layer of a compound film can react in a cycle, and mixes freely. It also assumes that H and a co-reactant's own species don't crowd the precursor's, though in DFT's layers they do. Many windows rest on that, so a note gives rev-vdW-DF2's value with shared crowding where it differs. Each cycle has its own list of steps, whose choice can change a carbon-bearing precursor's growth hundreds of times, and decide whether there is any. A full layer can jam, since a step's products need their whole size in it, which can give a false lack of growth. Growth can be very sensitive to those sizes: making one residue 7% smaller cut one cycle's a hundredfold, and giving fragments that differ only in H their own sizes, in place of one, moved some onsets by over 200 K, in several functionals alike. Growth counts as the film's where it's near its composition, the precursor doesn't go on depositing with its residues, and no one foreign solid stays favoured, with over one atom a nm² of its foreign elements on the face, through all the doses (in unlimited growth, the precursor's) of the last cycle, or of most of the last ones where they swing. One usually is after some dose, so a real film may be impure. Growth doesn't count as self-limited where a longer dose of the precursor, or of a co-reactant with Al or Zn, was found to raise the deposit steeply, to several layers. All four functionals put every checked deposition from a halide, a carbonyl or RuO4 too far uphill, by about half of its enthalpy's mean size, so a lack of growth, or etching, may be false even where they agree. This model missed our pass mark against published processes (70% of each outcome right, and temperatures within 50 K, better than guessing their median and 75% in order). So did an earlier version, whose cases guided its changes. It ran at its own doses, on flat faces, and is fitted to no case, but wasn't built blind to any. Growth counted, self-limited or not, at any temperature that the paper tried, unless one foreign solid stayed favoured. The figures are rev-vdW-DF2's. Its new cases are too few for a pass. Of 6 processes that grew the metal, it grew it in 3, but all of those are just old cases with one more dose. In 6 that grew an oxide or a nitride, it grew no metal, but nothing else either. For 7 precursors, its temperatures of decomposition were a mean 219 K from the published ones (42% of the absolute temperature; +162 K with its sign), or 120 K (23%; +40 K) if their carbon can become graphite, against 85 K for guessing their median. Many of the published ones are only upper bounds, and one is disputed. On the old cases, which are no test of the changes, it grew the metal in 19 of the 24 that did (RPBE in 4, and rev-vdW-DF2 in 2 if every adsorbate crowds every other), and wrongly in 3 of the 11 that didn't. It was off by 78 K (16%; +58 K) in 18 lowest reported temperatures of growth, against 47 K for guessing, and by 267 K (50%; +255 K) in 8 of decomposition, or 126 K (24%; +37 K) with graphite, against 86 K. Temperatures outside 50 to 650 °C count as those ends, and without graphite 9 of the 15 precursors didn't decompose below 650 °C. Most of the processes that grew the metal burn the ligands of Ru, Rh or Ir, and none confirms the model's growth from a chloride, or of a silicide or an aluminide. The model also missed our pass mark on published processes for Co, Cu, Ni, Pt, W and four nitrides, with no silicide or aluminide among them. They were listed beforehand, but the model was then changed after runs on closely related cycles, and a few weren't calculated. In rev-vdW-DF2 it grew the metal in 13 of 15 that did (7 if every adsorbate crowds every other, and 4 in RPBE), though two of those were only a Cu precursor's own decomposition. The count stayed at 13 until more of nitrogen's steps were added, which made it 14, but that came after these results had been seen, so the gain is no test. It grew the metal in just 2 of 12 more that had been set aside as poorer tests. It grew a conducting nitride in 2 of 10 that did, and only from 450 °C. Of 28 that gave an oxide, another nitride or nothing, it wrongly grew the conductor in 11 (4 with that crowding), and nothing in 14. With O₂ or O₃ as the only co-reactant, all 12 processes of Co, Cu, Ni and W really gave oxides, but it gave the metal in 7. It was off by a mean 122 K (23% of the absolute temperature; +89 K with its sign) in 11 lowest reported temperatures of growth, most of all on the nitrides, against 79 K for guessing their median. In 11 temperatures of decomposition, many only bounds and none on Cu or Ni, it was off by 264 K (51%; +264 K), or 135 K (26%; +84 K) with graphite, against 66 K. Those figures count as 650 °C the 2 that didn't grow below that, and the 7 that didn't decompose (1 with graphite)."], "members": [{"member": "Al(C2H5)3", "note": "Any metal from the precursor by itself grows at this compound face's rates, though it would soon cover the face, so such growth may be false. As the precursor lands, a ligand already lets go of much of its hold on the metal, so its binding includes that, and its first barriers aren't those of the whole molecule. Whether a search finds such a form is partly chance, and can make similar precursors' binding differ by over 2 eV. The precursor's carbon has no sink in the model's main runs, so any that stays shuts the face, and limits the growth by assumption. A lack of deposition by the precursor alone, or a window's upper end, is therefore no sign that it's stable. In the other limit, if its carbon can also become graphite with no barrier, which may be too easy, the precursor alone still stops up to 650 °C in rev-vdW-DF2. Other residues, or fragments that don't reach bare C, can still shut the face, so that is no sign of stability either. Near or below the simulated amounts of O*, DFT's layers rebuild the face or react, so their saturation is unsure, and a real face may go on reacting.", "rev-vdW-DF2": 0.0, "r²SCAN+rVV10": 0.0, "optB88-vdW": 0.0, "RPBE": 0.0}, {"member": "Al(CH3)2Cl and then H2", "note": "Any metal from the precursor by itself grows at this compound face's rates, though it would soon cover the face, so such growth may be false. As the precursor lands, a ligand already lets go of much of its hold on the metal, so its binding includes that, and its first barriers aren't those of the whole molecule. Whether a search finds such a form is partly chance, and can make similar precursors' binding differ by over 2 eV. The precursor's carbon has no sink in the model's main runs, so any that stays shuts the face, and limits the growth by assumption. A lack of deposition by the precursor alone, or a window's upper end, is therefore no sign that it's stable. In the other limit, if its carbon can also become graphite with no barrier, which may be too easy, the precursor alone still stops up to 650 °C in rev-vdW-DF2. Other residues, or fragments that don't reach bare C, can still shut the face, so that is no sign of stability either. At 250 °C in RPBE the cycles don't settle, but swing, and their mean is given. Such swings need the model's uniform layer, and may not be real. Near or below the simulated amounts of O*, DFT's layers rebuild the face or react, so their saturation is unsure, and a real face may go on reacting.", "rev-vdW-DF2": 0.0, "r²SCAN+rVV10": 0.0, "optB88-vdW": 0.0, "RPBE": 0.0}, {"member": "Al(CH3)3", "note": "Any metal from the precursor by itself grows at this compound face's rates, though it would soon cover the face, so such growth may be false. As the precursor lands, a ligand already lets go of much of its hold on the metal, so its binding includes that, and its first barriers aren't those of the whole molecule. Whether a search finds such a form is partly chance, and can make similar precursors' binding differ by over 2 eV. The precursor's carbon has no sink in the model's main runs, so any that stays shuts the face, and limits the growth by assumption. A lack of deposition by the precursor alone, or a window's upper end, is therefore no sign that it's stable. In the other limit, if its carbon can also become graphite with no barrier, which may be too easy, the precursor alone still stops up to 650 °C in rev-vdW-DF2. Other residues, or fragments that don't reach bare C, can still shut the face, so that is no sign of stability either. At 375 to 400 °C in rev-vdW-DF2; 300 to 325 and 400 °C in r²SCAN+rVV10; 400 °C in optB88-vdW the cycles don't settle, but swing, and their mean is given. Such swings need the model's uniform layer, and may not be real. Near or below the simulated amounts of O*, DFT's layers rebuild the face or react, so their saturation is unsure, and a real face may go on reacting.", "rev-vdW-DF2": 0.0, "r²SCAN+rVV10": 0.0, "optB88-vdW": 0.0, "RPBE": 0.0}, {"member": "Al(CH3)3 and then H2", "note": "Any metal from the precursor by itself grows at this compound face's rates, though it would soon cover the face, so such growth may be false. As the precursor lands, a ligand already lets go of much of its hold on the metal, so its binding includes that, and its first barriers aren't those of the whole molecule. Whether a search finds such a form is partly chance, and can make similar precursors' binding differ by over 2 eV. The precursor's carbon has no sink in the model's main runs, so any that stays shuts the face, and limits the growth by assumption. A lack of deposition by the precursor alone, or a window's upper end, is therefore no sign that it's stable. In the other limit, if its carbon can also become graphite with no barrier, which may be too easy, the precursor alone still stops up to 650 °C in rev-vdW-DF2. Other residues, or fragments that don't reach bare C, can still shut the face, so that is no sign of stability either. Near or below the simulated amounts of O*, DFT's layers rebuild the face or react, so their saturation is unsure, and a real face may go on reacting.", "rev-vdW-DF2": 0.0, "r²SCAN+rVV10": 0.0, "optB88-vdW": 0.0, "RPBE": 0.0}, {"member": "Al(CH3CH(CH2)CH3)3", "note": "Any metal from the precursor by itself grows at this compound face's rates, though it would soon cover the face, so such growth may be false. As the precursor lands, a ligand already lets go of much of its hold on the metal, so its binding includes that, and its first barriers aren't those of the whole molecule. Whether a search finds such a form is partly chance, and can make similar precursors' binding differ by over 2 eV. The precursor's carbon has no sink in the model's main runs, so any that stays shuts the face, and limits the growth by assumption. A lack of deposition by the precursor alone, or a window's upper end, is therefore no sign that it's stable. In the other limit, if its carbon can also become graphite with no barrier, which may be too easy, the precursor alone still stops up to 650 °C in rev-vdW-DF2. Other residues, or fragments that don't reach bare C, can still shut the face, so that is no sign of stability either. Near or below the simulated amounts of O*, DFT's layers rebuild the face or react, so their saturation is unsure, and a real face may go on reacting.", "rev-vdW-DF2": 0.0, "r²SCAN+rVV10": 0.0, "optB88-vdW": 0.0, "RPBE": 0.0}, {"member": "Al(N(CH3)2)3 and then H2", "note": "Any metal from the precursor by itself grows at this compound face's rates, though it would soon cover the face, so such growth may be false. As the precursor lands, a ligand already lets go of much of its hold on the metal, so its binding includes that, and its first barriers aren't those of the whole molecule. Whether a search finds such a form is partly chance, and can make similar precursors' binding differ by over 2 eV. The precursor's carbon has no sink in the model's main runs, so any that stays shuts the face, and limits the growth by assumption. A lack of deposition by the precursor alone, or a window's upper end, is therefore no sign that it's stable. In the other limit, if its carbon can also become graphite with no barrier, which may be too easy, the precursor alone still stops up to 650 °C in rev-vdW-DF2. Other residues, or fragments that don't reach bare C, can still shut the face, so that is no sign of stability either. At 275 °C in r²SCAN+rVV10 the cycles don't settle, but swing, and their mean is given. Such swings need the model's uniform layer, and may not be real. Near or below the simulated amounts of O*, DFT's layers rebuild the face or react, so their saturation is unsure, and a real face may go on reacting.", "rev-vdW-DF2": 0.0, "r²SCAN+rVV10": 0.0, "optB88-vdW": 0.0, "RPBE": 0.0}, {"member": "AlCl3 and then H2", "note": "Any metal from the precursor by itself grows at this compound face's rates, though it would soon cover the face, so such growth may be false. As the precursor lands, a ligand already lets go of much of its hold on the metal, so its binding includes that, and its first barriers aren't those of the whole molecule. Whether a search finds such a form is partly chance, and can make similar precursors' binding differ by over 2 eV. The precursor's carbon has no sink in the model's main runs, so any that stays shuts the face, and limits the growth by assumption. A lack of deposition by the precursor alone, or a window's upper end, is therefore no sign that it's stable. In the other limit, if its carbon can also become graphite with no barrier, which may be too easy, the precursor alone still stops up to 650 °C in rev-vdW-DF2. Other residues, or fragments that don't reach bare C, can still shut the face, so that is no sign of stability either. Near or below the simulated amounts of O*, DFT's layers rebuild the face or react, so their saturation is unsure, and a real face may go on reacting.", "rev-vdW-DF2": 0.0, "r²SCAN+rVV10": 0.0, "optB88-vdW": 0.0, "RPBE": 0.0}, {"member": "AlH(CH3)2", "note": "Any metal from the precursor by itself grows at this compound face's rates, though it would soon cover the face, so such growth may be false. As the precursor lands, a ligand already lets go of much of its hold on the metal, so its binding includes that, and its first barriers aren't those of the whole molecule. Whether a search finds such a form is partly chance, and can make similar precursors' binding differ by over 2 eV. The precursor's carbon has no sink in the model's main runs, so any that stays shuts the face, and limits the growth by assumption. A lack of deposition by the precursor alone, or a window's upper end, is therefore no sign that it's stable. In the other limit, if its carbon can also become graphite with no barrier, which may be too easy, the precursor alone still stops up to 650 °C in rev-vdW-DF2. Other residues, or fragments that don't reach bare C, can still shut the face, so that is no sign of stability either. At 125 °C in RPBE the cycles don't settle, but swing, and their mean is given. Such swings need the model's uniform layer, and may not be real. Near or below the simulated amounts of O*, DFT's layers rebuild the face or react, so their saturation is unsure, and a real face may go on reacting.", "rev-vdW-DF2": 0.0, "r²SCAN+rVV10": 0.0, "optB88-vdW": 0.0, "RPBE": 0.0}, {"member": "AlH3(N(CH3)3)", "note": "Any metal from the precursor by itself grows at this compound face's rates, though it would soon cover the face, so such growth may be false. As the precursor lands, a ligand already lets go of much of its hold on the metal, so its binding includes that, and its first barriers aren't those of the whole molecule. Whether a search finds such a form is partly chance, and can make similar precursors' binding differ by over 2 eV. The precursor's carbon has no sink in the model's main runs, so any that stays shuts the face, and limits the growth by assumption. A lack of deposition by the precursor alone, or a window's upper end, is therefore no sign that it's stable. In the other limit, if its carbon can also become graphite with no barrier, which may be too easy, the precursor alone still stops up to 650 °C in rev-vdW-DF2. Other residues, or fragments that don't reach bare C, can still shut the face, so that is no sign of stability either. Near or below the simulated amounts of O*, DFT's layers rebuild the face or react, so their saturation is unsure, and a real face may go on reacting.", "rev-vdW-DF2": 0.0, "r²SCAN+rVV10": 0.0, "optB88-vdW": 0.0, "RPBE": 0.0}, {"member": "AlI3 and then H2", "note": "Any metal from the precursor by itself grows at this compound face's rates, though it would soon cover the face, so such growth may be false. As the precursor lands, a ligand already lets go of much of its hold on the metal, so its binding includes that, and its first barriers aren't those of the whole molecule. Whether a search finds such a form is partly chance, and can make similar precursors' binding differ by over 2 eV. The precursor's carbon has no sink in the model's main runs, so any that stays shuts the face, and limits the growth by assumption. A lack of deposition by the precursor alone, or a window's upper end, is therefore no sign that it's stable. In the other limit, if its carbon can also become graphite with no barrier, which may be too easy, the precursor alone still stops up to 650 °C in rev-vdW-DF2. Other residues, or fragments that don't reach bare C, can still shut the face, so that is no sign of stability either. Up to 400 °C the film is etched as CuI in only some functionals (325 to 400 °C in RPBE), so that may be their error. At 325 °C that gas's vapour pressure is about 1e-6 Pa in rev-vdW-DF2, 1e-10 Pa in r²SCAN+rVV10, 1e-7 Pa in optB88-vdW and 1e1 Pa in RPBE. Near or below the simulated amounts of O*, DFT's layers rebuild the face or react, so their saturation is unsure, and a real face may go on reacting.", "rev-vdW-DF2": 0.0, "r²SCAN+rVV10": 0.0, "optB88-vdW": 0.0, "RPBE": 0.0}], "agreement": {"margin": 25.0, "all methods but RPBE": {"on_each_member's_sign": {"agree": 0, "disagree": 0, "too_close_to_tell": 10}, "on_each_pair's_order": {"agree": 0, "disagree": 0, "too_close_to_tell": 45}}, "all methods": {"on_each_member's_sign": {"agree": 0, "disagree": 0, "too_close_to_tell": 10}, "on_each_pair's_order": {"agree": 0, "disagree": 0, "too_close_to_tell": 45}}, "r²SCAN+rVV10 against rev-vdW-DF2": {"on_each_member's_sign": {"agree": 0, "disagree": 0, "too_close_to_tell": 10}, "on_each_pair's_order": {"agree": 0, "disagree": 0, "too_close_to_tell": 45}, "mean_difference": 0.0, "mean_absolute_difference_as_percent_of_the_mean_size": null, "mean_absolute_difference_in_changes_between_members_as_percent_of_their_mean_size": null}, "optB88-vdW against rev-vdW-DF2": {"on_each_member's_sign": {"agree": 0, "disagree": 0, "too_close_to_tell": 10}, "on_each_pair's_order": {"agree": 0, "disagree": 0, "too_close_to_tell": 45}, "mean_difference": 0.0, "mean_absolute_difference_as_percent_of_the_mean_size": null, "mean_absolute_difference_in_changes_between_members_as_percent_of_their_mean_size": null}, "RPBE against rev-vdW-DF2": {"on_each_member's_sign": {"agree": 0, "disagree": 0, "too_close_to_tell": 10}, "on_each_pair's_order": {"agree": 0, "disagree": 0, "too_close_to_tell": 45}, "mean_difference": 0.0, "mean_absolute_difference_as_percent_of_the_mean_size": null, "mean_absolute_difference_in_changes_between_members_as_percent_of_their_mean_size": null}}}]}